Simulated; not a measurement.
{"film": "amorphous In–Ga–Zn oxide (In:Ga:Zn = 2:1:1)", "defect": "an oxygen vacancy", "series": "Oxygen vacancies in amorphous In–Ga–Zn oxide (In:Ga:Zn = 2:1:1), from site to site", "method": "Plane-wave PAW DFT in our DFT code, at the one k-point (¼, ¼, ¼) and at the film's own fixed lattice. r²SCAN found the structures, with the middle of a smooth cutoff at 330 eV in the searches and then at 540 eV. HSE06, DD-PBE0 and HISS are single points at those structures, at 510 eV. DD-PBE0 has 1/ε∞ = 0.267 of exact exchange, by the film's calculated ε∞, and HISS is a double range-separated hybrid. An even number of electrons was relaxed without spin, and then tested for a lower magnetic state in r²SCAN, but in the hybrids only at saddles with a narrow gap. \"HSE06, relaxed\" is no single point, but has each structure converged again in HSE06. At each charge DFT relaxed starting structures about the site, and for a full shell that stayed there a learned potential proposed more. The lowest form at the site was taken, which needn't be the lowest in the cell. Where hops were searched, it then settled, step by step, into any lower minimum that it reaches with its electrons kept, either over less than 0.2 eV or, if that minimum is no hop away, by a way no higher than its lowest hop. Values are for the settled form unless they say otherwise. A vacancy lies at that O site of the perfect film which is left over when all O are matched to those by the least movement, so it can move while trapped electrons stay on some of the same metals. An ionised one often settles at another site, and its main level then includes that move. Annealing, which wasn't done, would let an ionised one find lower sites and the glass close up further about it, and so raise its levels. A hop moves an O or H by over 1.5 Å to another site, or changes what an H is bonded to. It keeps any trapped electrons at every minimum and saddle on its way, and in r²SCAN has a barrier back of at least 0.15 eV. Its barrier is r²SCAN's highest saddle over the start, with no zero-point energy or correction for images. Where it has several, those within 0.1 eV of that one were tested too, and some lower ones, as where its prefactor is large. Its rate adds the waiting time over any of them that lengthens the wait by a quarter or more in some method. An untested one may still be the slowest. A rate is along that one way, and counts no time in any minimum but the start. A hop's end may fall further. A single hop may be undone, so these aren't the activation energies of diffusion. Climbing-image nudged elastic bands (NEBs) ran towards the likeliest neighbouring minima. A saddle was sought at each hump, and any that converged was relaxed down both sides, until saddles, or NEBs with no hump, joined the two ends, or a few rounds had run. The lowest hops found are given, with each sort of end in turn. Rates are from harmonic transition-state theory with quantum modes and no thermal expansion, times Skodje and Truhlar's tunnelling factor for a parabolic barrier. A prefactor is one saddle's rate divided by exp(−barrier/kT), so it includes the zero-point energy, which the barrier leaves out. Every method's rate has r²SCAN's prefactor, in which any other mode within 15 cm⁻¹ of zero counts as 15. The modes are the whole cell's, at the lower cutoff. Structures and charges are r²SCAN's. In, Ga and Zn count as bonded to O within 2.65, 2.35 and 2.5 Å, and to H within 2.45, 2.2 and 2.25. A bond to O is broken or made if it passes that by 0.15 Å on both sides. Coordinates are in Å from the O, the vacant site, the H or the middle of two H.", "film's_making": "The film is modelled by 8 cubic, periodic and stoichiometric cells of 171 atoms, with no surface and no hydrogen of their own. A learned potential cooled each from a melt, at 10 K/ps from 1,900 to 700 K, at no pressure. r²SCAN relaxed the cells to zero pressure, though a cube keeps a shear stress of about 1 GPa, and aged them: it put a vacancy (neutral, and +2) or a proton at each O, or a hydride beside each metal atom, relaxed, undid that and relaxed again, and kept any form that was over 0.04 eV lower with no O–O or metal–metal bond. A wider search can still find lower ones. A sputtered or ALD film isn't made so, and its structure may differ.", "known_errors": "At 34 sites r²SCAN's search was repeated with twice the effort and another seed. Of their 50 lowest barriers, 37 stayed within 0.05 eV. The rest moved by a median of 24%, and three several-fold, mostly as the defect began in another form. At the full cutoff and with opposite finite differences, 12 hops' r²SCAN prefactors moved by 0.08 of a decade (root mean square; 20%), but the harmonic approximation itself wasn't tested. Converged again in cells eight times as large, in r²SCAN at the lower cutoff, 61 barriers moved by 0.10 eV (root mean square; 12% of their mean), and most where the defect rearranges the film widely. Nine more had saddles whose filled level lay over r²SCAN's conduction edge or within 0.3 eV of it, and at least four of those ionised. Even with their electrons kept at the defect, the nine fell by 25% on average (17% in HSE06 at those structures), and two by over 75%. At the same structures, 31 r²SCAN barriers differed in VASP by 0.05 eV (root mean square; 6%). Against the RPA at the same structures, 36 barriers of defects with H were on average 12% lower in r²SCAN, and 7 to 8% in HSE06 and DD-PBE0, while HISS's scattered by 12%. For 24 of bare vacancies, the root mean square difference was 5% in HSE06 and DD-PBE0, 10% in r²SCAN and 14% in HISS. ", "lab_check": "We found no measured barrier or rate that is known to be this defect's, so these values are unchecked. Models of films' anneals and transistors' drift that were built on like calculations have missed their tests against measurements.", "cell": {"atoms": "In36 Ga18 Zn18 O99", "side_Å": 13.0, "film's_density_g/cm³": 6.1}, "site": "cell 4, site 151 (Ga2Zn), an O that was chosen at random, apart from its cell's others", "charges": [{"charge": "+2", "start": {"vacant_O_site_in_the_perfect_film": {"its_metals_(and_how_many_O_each_has)": "Ga at 1.86 Å (5 O), Zn at 1.92 Å (4 O), Ga at 1.95 Å (5 O)", "Bader_charge_e": -1.32, "electron's_potential_energy_over_the_mean_at_O_eV": -0.12}}, "search": "13 relaxations at neighbouring places, 13 NEBs and 15 saddles", "hops": [{"hop": "the vacancy moves", "saddles_on_the_way": 1, "film's_change": {"furthest_move": "O by 2.20 Å", "move_over_0.5_Å": "8 O and 2 Ga", "bonds_broken": "3 In–O, 3 Ga–O and 3 Zn–O", "bonds_made": "2 In–O, 1 Ga–O and 2 Zn–O"}, "saddle": {"its_unstable_mode_moves_most": "O", "moving_O's_metals": "Ga at 1.79 Å (4 O), Ga at 1.86 Å (5 O)", "atoms_within_3.5_Å_of_the_moving_O_xyz": "O 0.00 0.00 0.00; Ga 0.24 1.01 1.46; Ga -0.17 -1.79 -0.46; O 0.88 2.46 0.35; O -0.19 -1.20 -2.41; O -0.12 -2.23 1.51; Zn -2.74 0.01 -0.50; Zn -0.78 2.65 -0.80; In 2.62 1.09 -0.59; O -2.03 -2.11 -0.67; Ga 0.34 0.46 -2.98; O 2.72 0.43 1.38; O -2.50 1.97 -0.11; O 0.69 0.41 3.18; O -0.70 1.92 -2.58; O -0.97 2.29 2.23; O 1.15 -3.03 -0.92; O 2.00 1.07 -2.55; In 2.30 -1.61 1.94", "imaginary_wavenumber_cm⁻¹": 127}, "end": {"metals_about_the_emptied_site": "In2Ga2"}, "end_over_the_start_eV": {"r²SCAN": -0.47, "HSE06": -0.5, "DD-PBE0": -0.5, "HISS": -0.61, "HSE06, relaxed": -0.49}, "barrier_eV": {"r²SCAN": 0.49, "HSE06": 0.51, "DD-PBE0": 0.51, "HISS": 0.53, "HSE06, relaxed": 0.53}, "barrier's_range_across_methods": {"eV": 0.04, "percent_of_their_mean": 7}, "zero-point_change_eV": -0.03, "rates": {"100 °C": {"prefactor_THz": 14.0, "log10_of_the_rate_per_second": {"r²SCAN": 6.5, "HSE06": 6.3, "DD-PBE0": 6.3, "HISS": 6.0, "HSE06, relaxed": 6.0}, "range_in_decades": 0.5}, "250 °C": {"prefactor_THz": 13.0, "log10_of_the_rate_per_second": {"r²SCAN": 8.4, "HSE06": 8.2, "DD-PBE0": 8.2, "HISS": 8.0, "HSE06, relaxed": 8.0}, "range_in_decades": 0.4}, "400 °C": {"prefactor_THz": 13.0, "log10_of_the_rate_per_second": {"r²SCAN": 9.4, "HSE06": 9.3, "DD-PBE0": 9.3, "HISS": 9.2, "HSE06, relaxed": 9.2}, "range_in_decades": 0.3}}}, {"hop": "the vacancy moves", "saddles_on_the_way": 1, "film's_change": {"furthest_move": "O by 2.17 Å", "move_over_0.5_Å": "3 O and 1 Ga", "bonds_broken": "1 In–O, 2 Ga–O and 2 Zn–O", "bonds_made": "1 In–O and 2 Ga–O"}, "saddle": {"its_unstable_mode_moves_most": "O", "moving_O's_metals": "Zn at 1.88 Å (4 O), Ga at 1.90 Å (5 O)", "atoms_within_3.5_Å_of_the_moving_O_xyz": "O 0.00 0.00 0.00; Zn -0.89 1.61 -0.39; Ga 1.81 -0.52 -0.27; Ga 0.06 -0.58 2.33; O 1.22 -1.65 1.28; O 1.69 0.29 -2.09; Zn -2.69 -0.60 0.50; In -0.21 -0.34 -2.79; O -2.40 1.29 0.97; O -1.48 -1.53 2.07; O 2.83 0.69 0.76; O -1.26 1.50 -2.39; In -0.56 -3.03 0.62; O -2.18 -2.25 -0.55; O -0.48 0.96 3.24", "imaginary_wavenumber_cm⁻¹": 181}, "end": {"metals_about_the_emptied_site": "In2Ga"}, "end_over_the_start_eV": {"r²SCAN": -1.26, "HSE06": -1.17, "DD-PBE0": -1.16, "HISS": -1.16, "HSE06, relaxed": -1.14}, "barrier_eV": {"r²SCAN": 0.51, "HSE06": 0.54, "DD-PBE0": 0.55, "HISS": 0.59, "HSE06, relaxed": 0.54}, "barrier's_range_across_methods": {"eV": 0.09, "percent_of_their_mean": 16}, "zero-point_change_eV": -0.02, "rates": {"100 °C": {"prefactor_THz": 13.0, "log10_of_the_rate_per_second": {"r²SCAN": 6.2, "HSE06": 5.9, "DD-PBE0": 5.7, "HISS": 5.1, "HSE06, relaxed": 5.8}, "range_in_decades": 1.2}, "250 °C": {"prefactor_THz": 12.0, "log10_of_the_rate_per_second": {"r²SCAN": 8.2, "HSE06": 7.9, "DD-PBE0": 7.8, "HISS": 7.4, "HSE06, relaxed": 7.9}, "range_in_decades": 0.8}, "400 °C": {"prefactor_THz": 12.0, "log10_of_the_rate_per_second": {"r²SCAN": 9.3, "HSE06": 9.1, "DD-PBE0": 9.0, "HISS": 8.6, "HSE06, relaxed": 9.0}, "range_in_decades": 0.6}}}, {"hop": "the vacancy moves", "saddles_on_the_way": 2, "at_the_highest": "a rearrangement on the way", "film's_change": {"furthest_move": "O by 2.50 Å", "move_over_0.5_Å": "4 O and 2 Ga", "bonds_broken": "2 In–O, 3 Ga–O and 3 Zn–O", "bonds_made": "2 In–O and 3 Ga–O"}, "saddle": {"its_unstable_mode_moves_most": "O", "moving_O's_metals": "Ga at 1.81 Å (5 O), Zn at 1.87 Å (4 O), Ga at 2.15 Å (6 O)", "atoms_within_3.5_Å_of_the_moving_O_xyz": "O 0.00 0.00 0.00; Ga 1.23 0.62 1.18; Zn -1.70 -0.39 -0.68; Ga 1.03 -1.80 -0.56; O 2.46 -0.65 0.26; O -0.80 -2.46 -1.00; Zn 0.71 2.49 -1.06; O 0.71 -2.45 1.25; O 0.11 2.19 1.99; O 2.05 2.13 0.24; O 1.04 -1.28 -2.48; Ga -0.72 -2.02 2.30; O -3.10 -0.35 0.73; O 0.46 1.70 -2.73; O -2.02 -0.16 -2.59; O -1.32 -0.47 3.11; O 1.78 0.26 2.95", "imaginary_wavenumber_cm⁻¹": 56}, "end": {"metals_about_the_emptied_site": "Ga2Zn2"}, "end_over_the_start_eV": {"r²SCAN": 0.27, "HSE06": 0.33, "DD-PBE0": 0.33, "HISS": 0.32}, "barrier_eV": {"r²SCAN": 0.54, "HSE06": 0.63, "DD-PBE0": 0.64, "HISS": 0.7}, "barrier's_range_across_methods": {"eV": 0.16, "percent_of_their_mean": 25}, "zero-point_change_eV": -0.03, "rates": {"100 °C": {"prefactor_THz": 7.5, "log10_of_the_rate_per_second": {"r²SCAN": 5.6, "HSE06": 4.3, "DD-PBE0": 4.2, "HISS": 3.5}, "range_in_decades": 2.1}, "250 °C": {"prefactor_THz": 7.0, "log10_of_the_rate_per_second": {"r²SCAN": 7.6, "HSE06": 6.7, "DD-PBE0": 6.6, "HISS": 6.1}, "range_in_decades": 1.5}, "400 °C": {"prefactor_THz": 6.7, "log10_of_the_rate_per_second": {"r²SCAN": 8.8, "HSE06": 8.1, "DD-PBE0": 8.0, "HISS": 7.6}, "range_in_decades": 1.2}}, "notes": ["At the saddle, a run in relaxed HSE06 failed.", "At the end, relaxing in HSE06 led to another structure, with a move of 0.7 Å, so that has no value."]}]}, {"charge": "0", "start": {"vacant_O_site_in_the_perfect_film": {"its_metals_(and_how_many_O_each_has)": "Ga at 1.86 Å (5 O), Zn at 1.92 Å (4 O), Ga at 1.95 Å (5 O)", "Bader_charge_e": -1.32, "electron's_potential_energy_over_the_mean_at_O_eV": -0.12}, "trapped_electrons": {"of_the_highest_filled_level": "Ga with 4 O has 22% (and gains 0.72 e), Zn with 3 O has 18% (and gains 0.38 e)", "closest_of_those_metals": "Ga–Zn at 2.69 Å, against 3.36 in the perfect film"}}, "search": "14 relaxations at neighbouring places, 14 NEBs and 13 saddles", "ionising": "It can give electrons to the conduction band. In r²SCAN the lowest such way found has its top 0.10 eV over the start. That is only an upper bound, and has no rate, since the band lies well over its true edge at this k-point.", "hops": "None with a converged saddle and its electrons trapped all the way was found within about 3.5 eV, which doesn't show that there is none."}], "note_on_the_runs": "A run of rough relaxations has up to four, with the time of all and the steps of the longest.", "run_times": ["rough r²SCAN relaxations of a search, in our DFT code, 8 runs (170 atoms): 102 to 579 s each on 8 vCPUs (AMD EPYC).", "rough r²SCAN bands, with their saddles and descents, in our DFT code, 27 runs (170 atoms): 178 to 2,123 s each on 8 vCPUs (AMD EPYC).", "r²SCAN saddle search and single point, in our DFT code, 3 runs (170 atoms): 314 to 340 s each on 8 vCPUs (AMD EPYC).", "single points in HSE06, DD-PBE0, HISS, with the search for lower states, in our DFT code, 6 runs (170 atoms): 42 to 56 s each on one H200.", "HSE06 saddle search and single point, in our DFT code, 2 runs (170 atoms): 29 to 39 s each on one H200.", "r²SCAN relaxation and single point, in our DFT code, 4 runs (170 atoms): 240 to 484 s each on 8 vCPUs (AMD EPYC, Intel Xeon).", "HSE06 relaxation and single point, in our DFT code, 3 runs (170 atoms): 21 to 27 s each on one H200.", "the whole cell's rough r²SCAN force constants, by finite differences, in our DFT code, 4 runs (170 atoms): 176 to 224 s each on one H200."]}